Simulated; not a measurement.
{"formula": "Mg5Sb4", "space_group": "Cmce", "property": "orbital make-up of the electronic states", "method": {"name": "r²SCAN, with Löwdin's projections of the states", "program": "our DFT code", "known_error": "In our tests on 61 crystals, our DFT code and VASP agreed within 0.05 eV on a centre and 1 point on a share nine times in ten, but another choice of orbitals often changes a share by 10 to 60% of itself, and typically moves a centre by 0.1 eV, or by 0.3 for an early metal's d and 0.7 for a metal's p."}, "notes": ["Our DFT code projects the states on free atoms' orbitals, made orthogonal by Löwdin's method, and our own script averages over energy, so counts and shares are approximate.", "A shell's centre is the mean energy of the middle 80% of its filled states, over all its element's atoms, and its marks are the means around their 10% and 90% points. Its count includes its share of the bonds, so a formally empty shell has one too.", "Energies are from the Fermi level, and states are counted down to −17 eV. A shell may have gaps between its marks, so its centre is a mean and needn't be a level. Weight in a distant band can pull a mark far out, and the centre too.", "Densities of states are of both spins, and are converged to about 5%, except beside narrow peaks and in dips. Those at the Fermi level are averaged over about 0.1 eV, so beside a steep edge they take in its tail.", "The rest of the states lies in shells that aren't named, such as most elements' outer s, or in no orbital, as between the atoms. Most metals' empty p shells aren't projected on, so their neighbours' counts and shares take in part of that weight.", "These states are calculated without spin–orbit coupling, which would split Sb 5p."], "caution": "The crystal's structure or ground state is in some doubt; see the notes after the results.", "structure": {"cell": {"a": 15.671, "b": 7.242, "c": 7.881}, "sites": [["Mg", "4a", 0, 0, 0], ["Mg", "16g", 0.1486, 0.155, 0.3317], ["Sb", "8d", 0.201, 0, 0], ["Sb", "8f", 0, 0.1308, 0.6414]], "relaxed_in": "r²SCAN", "starting_structure": "a guess, made by putting other elements into another crystal's structure, and relaxing or resizing it with learned potentials"}, "values": {"filled_shells": {"Sb 5s": {"electrons_per_atom": 1.8, "centre_eV": -9.5, "lower_mark_eV": -11.1, "upper_mark_eV": -5.8}, "Sb 5p": {"electrons_per_atom": 4.6, "centre_eV": -2.8, "lower_mark_eV": -5.1, "upper_mark_eV": -0.7}}, "states_at_the_fermi_level_per_eV_per_atom": 0.21, "mean_states_per_eV_per_atom_in_ranges_from_the_fermi_level": {"−1.5 to 0 eV": 0.39, "−0.3 to 0 eV": 0.18, "0 to 0.3 eV": 0.32, "0 to 1.5 eV": 0.29}, "shares_at_the_fermi_level_percent": {"Sb 5p": 66, "Sb 5s": 4, "the rest": 30}, "states_at_the_fermi_level_per_eV_per_atom_of_its_element": {"Sb 5s": 0.019, "Sb 5p": 0.31}}, "ground_state": {"method": "r²SCAN", "program": "our DFT code", "energy_above_hull_meV_per_atom": 158, "magnetic_order": "none"}, "notes_on_the_results": {"notes": ["Within 1.5 eV of the Fermi level the density of states, per eV and atom and averaged over about 0.1 eV, is highest (0.51) at the lower end of that range. Within 1.5 eV of the Fermi level it is lowest (0.16) at −0.10 eV.", "The remaining notes are on the crystal's structure and ground state.", "Another structure of this formula, one built by analogy with a form of Ba₅Sb₄, in space group Pnma, lies 99 meV per atom below the crystal."]}, "run_times": {"this_property": ["Our DFT code, r²SCAN single point with density of states (18 atoms, 180 k-points, 900-point k-mesh for the density of states): 58 s on 16 vCPUs (AMD EPYC)."]}}